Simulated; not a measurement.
{"material": "P4mm PbTiO₃(100) on P2₁/c As₂Se₃(010)", "family": "junctions of semiconductors and insulators", "design": {"substrate": "As2Se3", "film": "PbTiO3", "fit": 1}, "method": "One abrupt interface between two stoichiometric slabs in vacuum, at 0 K, with the film strained to the substrate. Indices are on the axes of each space group's standard setting. Each crystal was relaxed beforehand in r²SCAN+rVV10 in VASP. The learned potential PET-MAD ranked its faces and endings, and with D3 chose the arrangement, and but for magnetic metals and some other magnets set the film's thinning and inner displacements and each slab's far face, which DFT holds as they are. r²SCAN+rVV10 in our DFT code (PAW, 480 eV, dipole correction) relaxed up to 6 Å on each side of the interface, and the same atoms of each slab alone, for up to three pairs of endings. The values are those of the pair with the highest work of separation less the cost of its two cuts, which is the potential's less what the bare slabs gain in DFT. Band edges are those of the unstrained bulk crystals in HSE06, plus any spin–orbit shift from r²SCAN in VASP, lined up by the atoms' potentials in each slab's middle, and followed to the interface along any field there.", "check_against_measurements": {"summary": "The valence offsets were compared with published measurements on 103 pairs, whatever face was measured, and the conduction offsets on 40, many of them derived from measured gaps. They were 0.91 and 0.93 eV off (root mean square). Half of the valence offsets were within 0.38 eV, but 19 missed by over 1 eV, and the worst by 3.9 eV. Sorted afterwards, those with a face that is said to be made neutral by a partly filled plane, or with a warning of a field, did no better than predicting no change, and those with a gap of over 6 eV were about 1.2 eV off. The work and the dipole are unchecked. About a fifth of the library was added after this comparison: most of its magnets, ordered alloys and semimetals, every crystal of over 24 atoms, and those with Pr, Nd or a noble gas.", "properties": {"valence offset": {"bar": "missed, with a mean error in a change of 0.92 eV, against a bar of 0.35 and 1.76 for predicting no change", "least_change_taken_as_resolved": "0.95 eV"}, "conduction offset": {"bar": "missed, with a mean error in a change of 0.70 eV, against a bar of 0.35 and 1.42 for predicting no change", "least_change_taken_as_resolved": "0.95 eV"}}}, "warnings": ["Nothing tests how far the two crystals would react in time, or whether this interface could be grown. Other faces, endings or oxygen contents can give very different values."], "caution": "Some of these results are doubtful; see the notes after them.", "substrate": {"formula": "As2Se3", "space_group": "P2_1/c", "lattice_lengths_A": [4.306, 9.982, 12.828], "face": "(010)", "cells_in_the_ending": 1, "outer_planes_before_relaxing": "Se₂, As₂Se at 1.0 Å, As₂Se at 2.2 Å, Se₂ at 3.0 Å", "on_the_relaxed_bare_face": "each element's outermost atom lies at a depth of 0.0 Å for Se and 0.8 Å for As", "hse06_gap_eV": 1.96, "r2scan_rvv10_gap_without_spin_orbit_coupling_eV": 1.47, "spin_orbit_coupling_included": true, "bare_ionisation_energy_eV": 5.66, "bare_electron_affinity_eV": 3.7}, "film": {"formula": "PbTiO3", "space_group": "P4mm", "lattice_lengths_A": [3.895, 3.895, 4.133], "face": "(100)", "cells_in_the_ending": 1, "outer_planes_before_relaxing": "TiO₂, PbO at 1.9 Å", "on_the_relaxed_bare_face": "each element's outermost atom lies at a depth of 0.0 Å for O, 0.2 Å for Ti and 1.7 Å for Pb", "note": "The lattice lengths are the unstrained crystal's, and the bare levels the strained film's.", "hse06_gap_eV": 2.86, "r2scan_rvv10_gap_without_spin_orbit_coupling_eV": 2.0, "spin_orbit_coupling_included": true, "bare_ionisation_energy_eV": 5.93, "bare_electron_affinity_eV": 3.08}, "fit": "3 cells of PbTiO₃(100) on 1 of As₂Se₃(010), with [001] along [100], in 52.2 Å² and 125 atoms; the film is strained by +4.5% and +3.4% in the plane and −2.7% along its normal", "values": {"valence_offset_eV": 0.13, "conduction_offset_eV": 1.02, "work_of_separation_J_per_m2": 0.51, "shortest_distance_across_A": 2.72, "interface_dipole_eV": 0.4, "alignment": "between types I and II, as the two valence edges are nearly level"}, "standard_errors": {}, "definitions": {"valence_offset_eV": "The film's valence edge less the substrate's.", "conduction_offset_eV": "The film's conduction edge less the substrate's.", "work_of_separation_J_per_m2": "The energy to part the interface into two relaxed slabs, with the film still strained.", "shortest_distance_across_A": "The shortest distance between an atom of the substrate and one of the film.", "interface_dipole_eV": "How far joining raises the film's levels against the substrate's, from where a common vacuum level puts them."}, "search": ["the learned potential PET-MAD, with D3's dispersion, relaxed 32 placings of 2 pairs of endings, and has a work of separation of 0.56 J/m² for this one", "As₂Se₃ ends, before relaxing and in one cell of its face, in Se₂, As₂Se at 1.0 Å, As₂Se at 2.2 Å, Se₂ at 3.0 Å", "PbTiO₃ ends, before relaxing and in one cell of its face, in TiO₂, PbO at 1.9 Å"], "other_endings": ["in the same DFT with PbTiO₃ ending in PbO, TiO₂ at 1.9 Å, which ranks 0.13 J/m² behind: valence offset +0.17 eV, conduction offset +1.06 eV, dipole −0.21 eV and work of separation 0.38 J/m², with a bare ionisation energy of 5.28 eV for PbTiO₃ and O–Se nearest across (its joined cell's furthest atom, of Se, moved 0.28 Å)"], "bonding": "shortest distance across 2.72 Å (Ti–Se, the film's atom first); contacts within 1.17 times their covalent radii and 0.7 Å of both atoms' shortest: Ti–Se 5.7 per nm² at 2.72–3.06 Å", "structure": {"cell_A": [[4.306, 0.0, 0.0], [-0.109, 12.122, 0.0], [0.0, 0.0, 56.0]], "symbols": "Se Se As As Se Se As As Se Se Se Se As As Se Se As As Se Se Se Se As As Se Se As As Se Se Se Se As As Se Se As As Se Se Se Se As As Se Se As As Se Se Pb O Ti O O Pb O Ti O O Pb O Ti O O Pb O Ti O O Pb O Ti O O Pb O Ti O O Pb O Ti O O Pb O Ti O O Pb O Ti O O Pb O Ti O O Pb O Ti O O Pb O Ti O O Pb O Ti O O Pb O Ti O O Pb O Ti O O", "substrate_atoms": 50, "positions_from_the_learned_potential_A": [[2.31, 10.37, 6.8], [2.38, 4.96, 6.96], [3.85, 12.05, 7.65], [3.94, 3.3, 7.79], [0.33, 7.64, 7.85], [2.53, 1.57, 8.79], [1.75, 9.35, 8.88], [1.75, 6.02, 9.0], [0.17, 11.0, 9.71], [0.22, 4.33, 9.88], [4.12, 7.92, 11.78], [4.18, 1.18, 12.07], [2.62, 6.2, 12.63], [2.61, 2.86, 12.85], [1.81, 10.65, 12.9], [4.01, 4.59, 13.86], [0.4, 8.92, 13.9], [0.52, 0.13, 14.12], [1.97, 7.25, 14.68], [2.02, 1.86, 14.97], [2.17, 10.26, 16.78], [2.23, 4.88, 17.06], [3.68, 11.99, 17.62], [3.8, 3.2, 17.84], [0.18, 7.53, 17.89], [2.39, 1.47, 18.85], [1.59, 9.26, 18.89], [1.58, 5.93, 19.11], [0.02, 10.94, 19.68], [0.07, 4.2, 19.96], [4.12, 7.92, 21.77], [4.18, 1.18, 22.05], [2.62, 6.2, 22.61], [2.61, 2.86, 22.83], [1.81, 10.65, 22.88], [4.01, 4.59, 23.84], [0.4, 8.92, 23.89], [0.52, 0.13, 24.1], [1.97, 7.25, 24.67], [2.02, 1.86, 24.95], [2.48, 9.84, 27.22], [2.56, 5.18, 27.34], [3.96, 11.78, 27.5], [4.04, 3.28, 27.55], [0.5, 7.48, 29.36], [2.72, 1.42, 28.53], [2.04, 9.41, 29.57], [2.07, 5.58, 29.67], [0.51, 11.28, 29.71], [0.69, 3.61, 29.76], [1.65, 9.83, 49.15], [0.26, 11.63, 49.2], [4.11, 11.72, 47.41], [2.34, 11.57, 47.41], [0.21, 9.62, 47.37], [1.78, 9.76, 45.43], [0.24, 11.61, 45.45], [4.12, 11.77, 43.58], [2.36, 11.6, 43.58], [0.18, 9.6, 43.58], [1.8, 9.77, 41.68], [0.23, 11.61, 41.68], [4.12, 11.77, 39.79], [2.36, 11.6, 39.79], [0.18, 9.6, 39.79], [1.8, 9.77, 37.89], [0.23, 11.61, 37.89], [4.11, 11.76, 36.02], [2.36, 11.66, 36.02], [0.17, 9.61, 36.03], [1.84, 9.74, 33.93], [0.2, 11.59, 34.11], [4.08, 11.82, 32.32], [2.34, 11.65, 32.28], [0.16, 9.56, 32.21], [1.72, 1.75, 49.15], [0.33, 3.55, 49.2], [4.19, 3.64, 47.41], [2.42, 3.49, 47.41], [0.29, 1.54, 47.37], [1.85, 1.68, 45.43], [0.32, 3.53, 45.45], [4.19, 3.69, 43.58], [2.43, 3.52, 43.58], [0.25, 1.52, 43.58], [1.87, 1.69, 41.68], [0.31, 3.52, 41.68], [4.19, 3.69, 39.79], [2.43, 3.52, 39.79], [0.25, 1.52, 39.79], [1.87, 1.69, 37.89], [0.31, 3.52, 37.89], [4.18, 3.7, 36.03], [2.43, 3.58, 36.03], [0.25, 1.52, 36.02], [1.88, 1.67, 34.01], [0.28, 3.54, 34.14], [4.14, 3.7, 32.33], [2.4, 3.61, 32.3], [0.15, 1.53, 32.27], [1.69, 5.79, 49.15], [0.29, 7.59, 49.2], [4.15, 7.68, 47.41], [2.38, 7.53, 47.41], [0.25, 5.58, 47.37], [1.81, 5.72, 45.43], [0.28, 7.57, 45.45], [4.15, 7.73, 43.58], [2.4, 7.56, 43.58], [0.22, 5.56, 43.58], [1.83, 5.73, 41.68], [0.27, 7.57, 41.68], [4.15, 7.73, 39.79], [2.4, 7.56, 39.79], [0.22, 5.56, 39.79], [1.83, 5.73, 37.89], [0.27, 7.57, 37.89], [4.15, 7.74, 36.01], [2.4, 7.62, 36.02], [0.21, 5.57, 36.02], [1.86, 5.72, 34.0], [0.24, 7.57, 34.1], [4.17, 7.71, 32.27], [2.42, 7.6, 32.22], [0.17, 5.56, 32.24]], "relaxed_positions_A": [[2.31, 10.37, 6.8], [2.38, 4.96, 6.96], [3.85, 12.05, 7.65], [3.94, 3.3, 7.79], [0.33, 7.64, 7.85], [2.53, 1.57, 8.79], [1.75, 9.35, 8.88], [1.75, 6.02, 9.0], [0.17, 11.0, 9.71], [0.22, 4.33, 9.88], [4.12, 7.92, 11.78], [4.18, 1.18, 12.07], [2.62, 6.2, 12.63], [2.61, 2.86, 12.85], [1.81, 10.65, 12.9], [4.01, 4.59, 13.86], [0.4, 8.92, 13.9], [0.52, 0.13, 14.12], [1.97, 7.25, 14.68], [2.02, 1.86, 14.97], [2.17, 10.26, 16.78], [2.23, 4.88, 17.06], [3.68, 11.99, 17.62], [3.8, 3.2, 17.84], [0.18, 7.53, 17.89], [2.39, 1.47, 18.85], [1.59, 9.26, 18.89], [1.58, 5.93, 19.11], [0.02, 10.94, 19.68], [0.07, 4.2, 19.96], [4.12, 7.92, 21.77], [4.18, 1.18, 22.05], [2.62, 6.2, 22.61], [2.61, 2.86, 22.83], [1.81, 10.65, 22.88], [4.01, 4.59, 23.84], [0.4, 8.92, 23.89], [0.52, 0.13, 24.1], [1.97, 7.25, 24.67], [2.02, 1.86, 24.95], [2.52, 9.82, 27.23], [2.6, 5.15, 27.34], [3.98, 11.74, 27.51], [4.07, 3.26, 27.56], [0.52, 7.46, 29.28], [2.72, 1.4, 28.53], [2.05, 9.39, 29.61], [2.08, 5.56, 29.7], [0.52, 11.26, 29.71], [0.7, 3.59, 29.77], [1.62, 9.83, 49.15], [0.22, 11.63, 49.19], [4.08, 11.72, 47.4], [2.31, 11.58, 47.4], [0.18, 9.62, 47.36], [1.75, 9.76, 45.42], [0.21, 11.61, 45.45], [4.08, 11.77, 43.57], [2.33, 11.61, 43.57], [0.15, 9.6, 43.57], [1.77, 9.77, 41.67], [0.2, 11.61, 41.68], [4.08, 11.77, 39.78], [2.33, 11.61, 39.78], [0.15, 9.6, 39.78], [1.77, 9.77, 37.88], [0.2, 11.61, 37.89], [4.08, 11.75, 36.02], [2.34, 11.66, 36.0], [0.15, 9.61, 36.0], [1.81, 9.73, 33.93], [0.19, 11.59, 34.1], [4.07, 11.83, 32.32], [2.33, 11.64, 32.26], [0.18, 9.54, 32.16], [1.69, 1.75, 49.15], [0.3, 3.55, 49.19], [4.16, 3.64, 47.4], [2.39, 3.49, 47.4], [0.25, 1.54, 47.36], [1.82, 1.68, 45.42], [0.29, 3.53, 45.45], [4.16, 3.69, 43.57], [2.4, 3.52, 43.57], [0.22, 1.52, 43.57], [1.84, 1.69, 41.67], [0.27, 3.53, 41.68], [4.16, 3.69, 39.78], [2.4, 3.52, 39.78], [0.22, 1.52, 39.78], [1.84, 1.69, 37.88], [0.27, 3.53, 37.89], [4.15, 3.69, 36.03], [2.4, 3.58, 36.0], [0.23, 1.52, 35.98], [1.86, 1.66, 34.04], [0.26, 3.55, 34.13], [4.13, 3.69, 32.34], [2.39, 3.62, 32.29], [0.14, 1.54, 32.25], [1.66, 5.79, 49.15], [0.26, 7.59, 49.19], [4.12, 7.68, 47.4], [2.35, 7.53, 47.4], [0.22, 5.58, 47.36], [1.78, 5.72, 45.42], [0.25, 7.57, 45.45], [4.12, 7.73, 43.57], [2.37, 7.56, 43.57], [0.19, 5.56, 43.57], [1.8, 5.73, 41.67], [0.24, 7.57, 41.68], [4.12, 7.73, 39.78], [2.37, 7.56, 39.78], [0.19, 5.56, 39.78], [1.8, 5.73, 37.88], [0.24, 7.57, 37.89], [4.13, 7.74, 36.01], [2.38, 7.62, 35.99], [0.19, 5.57, 36.0], [1.85, 5.7, 34.01], [0.23, 7.57, 34.08], [4.17, 7.68, 32.26], [2.43, 7.59, 32.18], [0.19, 5.55, 32.2]], "largest_force_eV_per_A": 0.055}, "notes_on_the_results": {"warnings": ["The slab of PbTiO₃ carries a field, by which its levels are put 0.12 eV lower at the interface than in its middle. The values are less sure for that.", "In the slab of PbTiO₃, the elements' potentials have shifted from the bulk's by amounts that differ by 0.25 eV, and their mean places its edges.", "The joined cell has rearranged, moving an atom of Se in As₂Se₃ by 1.5 Å, and another search could end elsewhere."]}, "run_times": ["structure search with the learned potential PET-MAD and D3 (125 atoms): 298 s on 16 vCPUs (Intel Xeon).", "r²SCAN+rVV10 potentials and edges of a bulk crystal in our DFT code, 2 runs (5 to 20 atoms): 4 to 7 s each on 16 vCPUs (AMD EPYC).", "HSE06 band edges of a bulk crystal in our DFT code, 2 runs (5 to 20 atoms): 10 to 35 s each on 16 vCPUs (AMD EPYC).", "r²SCAN+rVV10 relaxation of a slab in our DFT code, 5 runs (50 to 125 atoms): 43 to 1,045 s each on 16 vCPUs (AMD EPYC, Intel Xeon).", "r²SCAN+rVV10 single point of a slab in our DFT code, 5 runs (50 to 125 atoms): 33 to 367 s each on 16 vCPUs (AMD EPYC, Intel Xeon)."]}